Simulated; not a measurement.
{"formula": "SrPd2P4", "space_group": "Fddd", "property": "Bader charges", "method": {"name": "r²SCAN, with Bader's analysis of the density", "program": "our DFT code", "known_error": "In our tests on over 100 crystals, our DFT code's and VASP's mean charges of an element differed by 0.01 e in the median, and by about 0.3 e at most, in perchlorates, where our DFT code's match a calculation with all the electrons."}, "notes": ["A Bader charge is not an oxidation state: in a salt it's usually smaller, and in an alloy it also counts how the atoms share the space.", "Our own script averages the atoms' charges, and gives any maximum of the density on a bond between two like atoms of a non-metal or metalloid to those atoms.", "Electrons between the atoms, as in an electride, count as an atom's unless the density has a maximum there."], "values": {"mean_charges_e": {"Sr": 1.48, "Pd": -0.2, "P": -0.27}, "mean_basin_volumes_Å3": {"Sr": 19.0, "Pd": 19.7, "P": 18.5}}, "structure": {"origin_choice": 2, "cell": {"a": 5.365, "b": 9.989, "c": 19.783}, "sites": [["Sr", "8a", 0.125, 0.125, 0.125], ["Pd", "16g", 0.125, 0.125, 0.5073], ["P", "32h", 0.0554, 0.3217, 0.5725]], "relaxed_in": "r²SCAN", "starting_structure": "a guess, made by putting other elements into another crystal's structure, and relaxing or resizing it with learned potentials"}, "ground_state": {"method": "r²SCAN", "program": "our DFT code", "energy_above_hull_meV_per_atom": 39, "magnetic_order": "none"}, "run_times": {"this_property": ["Our DFT code, r²SCAN single point with Bader charges (14 atoms, 324 k-points): 13 s on 16 vCPUs (AMD EPYC)."]}}